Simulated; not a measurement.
{"series": "Mg clusters on Ti(0001)", "what_changes": "the number of atoms", "about": "These values are gathered from the members' own records, and the series may have further members that aren't given here. A pair of members is compared in the methods that have both. The methods disagree on it if two put it in opposite orders, each by more than any stated margin, and it's otherwise too close to tell if one is within that margin. Signs are counted likewise. A percentage is null where the mean size is within the margin. Agreement between methods doesn't show that they're right.", "quantities": [{"quantity": "binding of the last atom, against a lone adatom, in eV", "methods_and_checks": ["Slab DFT in our DFT code, on the lowest flat and heaped clusters that a search with learned potentials and DFT found. Each semilocal method relaxed those, and any hybrid's or VASP's values are single points. A positive binding is a gain. One that breaks or much stretches a bond of the slab counts as reacted, and is used only where no other was found, or where most clusters react. A cluster is heaped if an atom sits on top of others, or stands over 1.2 Å above one and clearly further from the slab, so an upright one counts. Any other is called flat, and can be tilted, puckered or even three-dimensional. Either may be a saddle. This method missed our own marks against measurements. In r²SCAN+rVV10, dimers' binding on metals had a median error of 47% (0.09 eV; always guessing the measured median gives 34%), too strong in 6 of 14, with the right sign in 10 of 11 changes over 0.1 eV. Lone atoms' binding, nearly all on metals, had a median error of 26% (0.53 eV; always guessing the measured median gives 15%), too strong in 21 of 26, with the right sign in 48 of 62 changes over 0.1 eV. Whether the flat cluster of six is the lower gave the observed wetting in 50 of 59 pairs, and wrongly said 'wets' in 9 and 'does not wet' in 0, while guessing that metals alone are wetted gets 50. No nitride, silica or passivated face was among these. The search can miss a form's lowest cluster, and the slab, its mesh or a sheet's cell can be too small. A search of twice the effort from another seed, on 25 random pairs whose surface mostly stays intact, ended over 0.1 eV lower for 8 of 129 structures and as much higher for 1 (by at most 1.2 eV, or 11% of that one's binding against free atoms). It found 6 forms that the first hadn't, and missed 3. With a denser mesh (and a metal one layer thicker) or a wider sheet, the binding per atom of 12 clusters of four against free atoms moved by at most 0.09 eV (2%). Heaped less flat moved by at most 0.11 eV (10% of its mean size), but for one case whose new search missed the lowest heap, by 2.0 eV."], "members": [{"member": "2 atoms", "note": "Its own record lists doubts.", "PBEsol": -0.04, "RPBE": -0.05}, {"member": "3 atoms", "note": "Its own record lists doubts.", "PBEsol": 0.05, "RPBE": 0.02}, {"member": "4 atoms", "note": "Its own record lists doubts.", "PBEsol": -0.02, "r²SCAN+rVV10": -0.11, "RPBE": -0.01}, {"member": "5 atoms", "note": "Its own record lists doubts.", "PBEsol": -0.1, "r²SCAN+rVV10": -0.06, "RPBE": -0.05}, {"member": "6 atoms", "note": "Its own record lists doubts.", "PBEsol": -0.05, "r²SCAN+rVV10": -0.06, "RPBE": 0.07}], "agreement": {"margin": 0.05, "all methods": {"on_each_member's_sign": {"agree": 0, "disagree": 1, "too_close_to_tell": 4}, "on_each_pair's_order": {"agree": 2, "disagree": 0, "too_close_to_tell": 8}}, "RPBE against PBEsol": {"on_each_member's_sign": {"agree": 0, "disagree": 0, "too_close_to_tell": 5}, "on_each_pair's_order": {"agree": 2, "disagree": 0, "too_close_to_tell": 8}, "mean_difference": 0.028, "mean_absolute_difference_as_percent_of_the_mean_size": 84.6, "mean_absolute_difference_in_changes_between_members_as_percent_of_their_mean_size": 109.1}, "r²SCAN+rVV10 against PBEsol": {"on_each_member's_sign": {"agree": 1, "disagree": 0, "too_close_to_tell": 2}, "on_each_pair's_order": {"agree": 0, "disagree": 0, "too_close_to_tell": 3}, "mean_difference": -0.02, "mean_absolute_difference_as_percent_of_the_mean_size": 82.4, "mean_absolute_difference_in_changes_between_members_as_percent_of_their_mean_size": 162.5}}}, {"quantity": "energy per atom over the bulk metal, in eV", "methods_and_checks": ["Slab DFT in our DFT code, on the lowest flat and heaped clusters that a search with learned potentials and DFT found. Each semilocal method relaxed those, and any hybrid's or VASP's values are single points. A positive binding is a gain. One that breaks or much stretches a bond of the slab counts as reacted, and is used only where no other was found, or where most clusters react. A cluster is heaped if an atom sits on top of others, or stands over 1.2 Å above one and clearly further from the slab, so an upright one counts. Any other is called flat, and can be tilted, puckered or even three-dimensional. Either may be a saddle. This method missed our own marks against measurements. In r²SCAN+rVV10, dimers' binding on metals had a median error of 47% (0.09 eV; always guessing the measured median gives 34%), too strong in 6 of 14, with the right sign in 10 of 11 changes over 0.1 eV. Lone atoms' binding, nearly all on metals, had a median error of 26% (0.53 eV; always guessing the measured median gives 15%), too strong in 21 of 26, with the right sign in 48 of 62 changes over 0.1 eV. Whether the flat cluster of six is the lower gave the observed wetting in 50 of 59 pairs, and wrongly said 'wets' in 9 and 'does not wet' in 0, while guessing that metals alone are wetted gets 50. No nitride, silica or passivated face was among these. The search can miss a form's lowest cluster, and the slab, its mesh or a sheet's cell can be too small. A search of twice the effort from another seed, on 25 random pairs whose surface mostly stays intact, ended over 0.1 eV lower for 8 of 129 structures and as much higher for 1 (by at most 1.2 eV, or 11% of that one's binding against free atoms). It found 6 forms that the first hadn't, and missed 3. With a denser mesh (and a metal one layer thicker) or a wider sheet, the binding per atom of 12 clusters of four against free atoms moved by at most 0.09 eV (2%). Heaped less flat moved by at most 0.11 eV (10% of its mean size), but for one case whose new search missed the lowest heap, by 2.0 eV."], "members": [{"member": "2 atoms", "note": "Its own record lists doubts.", "PBEsol": -0.43, "RPBE": -0.28}, {"member": "3 atoms", "note": "Its own record lists doubts.", "PBEsol": -0.46, "r²SCAN+rVV10": -0.26, "RPBE": -0.29}, {"member": "4 atoms", "note": "Its own record lists doubts.", "PBEsol": -0.45, "r²SCAN+rVV10": -0.24, "RPBE": -0.29}, {"member": "5 atoms", "note": "Its own record lists doubts.", "PBEsol": -0.43, "r²SCAN+rVV10": -0.25, "RPBE": -0.28}, {"member": "6 atoms", "note": "Its own record lists doubts.", "PBEsol": -0.43, "r²SCAN+rVV10": -0.25, "RPBE": -0.3}], "agreement": {"margin": 0.04, "all methods": {"on_each_member's_sign": {"agree": 5, "disagree": 0}, "on_each_pair's_order": {"agree": 0, "disagree": 0, "too_close_to_tell": 10}}, "RPBE against PBEsol": {"on_each_member's_sign": {"agree": 5, "disagree": 0}, "on_each_pair's_order": {"agree": 0, "disagree": 0, "too_close_to_tell": 10}, "mean_difference": 0.152, "mean_absolute_difference_as_percent_of_the_mean_size": 34.5, "mean_absolute_difference_in_changes_between_members_as_percent_of_their_mean_size": null}, "r²SCAN+rVV10 against PBEsol": {"on_each_member's_sign": {"agree": 4, "disagree": 0}, "on_each_pair's_order": {"agree": 0, "disagree": 0, "too_close_to_tell": 6}, "mean_difference": 0.193, "mean_absolute_difference_as_percent_of_the_mean_size": 43.5, "mean_absolute_difference_in_changes_between_members_as_percent_of_their_mean_size": null}}}]}